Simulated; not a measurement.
{"material": "P4/nmm SnO(001) on P6₃mc ZnO(11-20)", "family": "junctions of semiconductors and insulators", "design": {"substrate": "ZnO", "film": "SnO", "fit": 1}, "method": "One abrupt interface between two stoichiometric slabs in vacuum, at 0 K, with the film strained to the substrate. Indices are on the axes of each space group's standard setting. Each crystal was relaxed beforehand in r²SCAN+rVV10 in VASP. The learned potential PET-MAD ranked its faces and endings, and with D3 chose the arrangement, and but for magnetic metals and some other magnets set the film's thinning and inner displacements and each slab's far face, which DFT holds as they are. r²SCAN+rVV10 in our DFT code (PAW, 480 eV, dipole correction) relaxed up to 6 Å on each side of the interface, and the same atoms of each slab alone, for up to three pairs of endings. The values are those of the pair with the highest work of separation less the cost of its two cuts, which is the potential's less what the bare slabs gain in DFT. Band edges are those of the unstrained bulk crystals in HSE06, plus any spin–orbit shift from r²SCAN in VASP, lined up by the atoms' potentials in each slab's middle, and followed to the interface along any field there.", "check_against_measurements": {"summary": "The valence offsets were compared with published measurements on 103 pairs, whatever face was measured, and the conduction offsets on 40, many of them derived from measured gaps. They were 0.91 and 0.93 eV off (root mean square). Half of the valence offsets were within 0.38 eV, but 19 missed by over 1 eV, and the worst by 3.9 eV. Sorted afterwards, those with a face that is said to be made neutral by a partly filled plane, or with a warning of a field, did no better than predicting no change, and those with a gap of over 6 eV were about 1.2 eV off. The work and the dipole are unchecked. About a fifth of the library was added after this comparison: most of its magnets, ordered alloys and semimetals, every crystal of over 24 atoms, and those with Pr, Nd or a noble gas.", "properties": {"valence offset": {"bar": "missed, with a mean error in a change of 0.92 eV, against a bar of 0.35 and 1.76 for predicting no change", "least_change_taken_as_resolved": "0.95 eV"}, "conduction offset": {"bar": "missed, with a mean error in a change of 0.70 eV, against a bar of 0.35 and 1.42 for predicting no change", "least_change_taken_as_resolved": "0.95 eV"}}}, "warnings": ["Nothing tests how far the two crystals would react in time, or whether this interface could be grown. Other faces, endings or oxygen contents can give very different values."], "caution": "Some of these results are doubtful; see the notes after them.", "substrate": {"formula": "ZnO", "space_group": "P6_3mc", "lattice_lengths_A": [3.232, 3.232, 5.202], "face": "(11-20)", "cells_in_the_ending": 1, "outer_planes_before_relaxing": "Zn₂O₂, Zn₂O₂ at 1.6 Å", "on_the_relaxed_bare_face": "each element's outermost atom lies at a depth of 0.0 Å for O and 0.2 Å for Zn", "hse06_gap_eV": 2.52, "r2scan_rvv10_gap_without_spin_orbit_coupling_eV": 1.19, "spin_orbit_coupling_included": true, "bare_ionisation_energy_eV": 7.15, "bare_electron_affinity_eV": 4.63}, "film": {"formula": "SnO", "space_group": "P4/nmm", "lattice_lengths_A": [3.797, 3.797, 4.771], "face": "(001)", "cells_in_the_ending": 1, "outer_planes_before_relaxing": "Sn, O₂ at 1.2 Å, Sn at 2.3 Å", "on_the_relaxed_bare_face": "each element's outermost atom lies at a depth of 0.0 Å for Sn and 1.2 Å for O", "note": "The lattice lengths are the unstrained crystal's, and the bare levels the strained film's.", "hse06_gap_eV": 0.24, "r2scan_rvv10_gap_without_spin_orbit_coupling_eV": -0.01, "spin_orbit_coupling_included": true, "bare_ionisation_energy_eV": 4.32, "bare_electron_affinity_eV": 4.08}, "fit": "2 cells of SnO(001) on 1 of ZnO(11-20), with [1-10] along [0001], in 29.1 Å² and 96 atoms; the film is strained by +4.2% and −3.1% in the plane and +0.2% along its normal", "values": {"valence_offset_eV": 1.67, "conduction_offset_eV": -0.61, "work_of_separation_J_per_m2": 0.79, "shortest_distance_across_A": 2.7, "interface_dipole_eV": -1.16, "alignment": "straddling (type I), with the lower conduction edge in SnO and the higher valence edge in SnO"}, "standard_errors": {}, "definitions": {"valence_offset_eV": "The film's valence edge less the substrate's.", "conduction_offset_eV": "The film's conduction edge less the substrate's.", "work_of_separation_J_per_m2": "The energy to part the interface into two relaxed slabs, with the film still strained.", "shortest_distance_across_A": "The shortest distance between an atom of the substrate and one of the film.", "interface_dipole_eV": "How far joining raises the film's levels against the substrate's, from where a common vacuum level puts them."}, "search": ["the learned potential PET-MAD, with D3's dispersion, relaxed 32 placings, and has a work of separation of 0.76 J/m² for this one", "ZnO ends, before relaxing and in one cell of its face, in Zn₂O₂, Zn₂O₂ at 1.6 Å", "SnO ends, before relaxing and in one cell of its face, in Sn, O₂ at 1.2 Å, Sn at 2.3 Å"], "other_endings": [], "bonding": "shortest distance across 2.70 Å (Sn–Zn, the film's atom first); contacts within 1.17 times their covalent radii and 0.7 Å of both atoms' shortest: Sn–Zn 6.9 per nm² at 2.70 Å", "structure": {"cell_A": [[5.202, 0.0, 0.0], [0.0, 5.598, 0.0], [0.0, 0.0, 60.48]], "symbols": "Zn Zn O O Zn Zn O O Zn Zn O O Zn Zn O O Zn Zn O O Zn Zn O O Zn Zn O O Zn Zn O O Zn Zn O O Zn Zn O O Zn Zn O O Zn Zn O O Zn Zn O O Zn Zn O O Sn O O Sn Sn O O Sn Sn O O Sn Sn O O Sn Sn O O Sn Sn O O Sn Sn O O Sn Sn O O Sn Sn O O Sn Sn O O Sn", "substrate_atoms": 56, "positions_from_the_learned_potential_A": [[5.06, 0.71, 8.04], [2.47, 4.9, 8.04], [3.24, 0.98, 7.8], [0.64, 4.63, 7.8], [5.2, 3.69, 9.36], [2.6, 1.91, 9.37], [3.23, 3.76, 9.42], [0.63, 1.84, 9.42], [5.19, 0.92, 11.05], [2.59, 4.68, 11.05], [3.22, 0.95, 11.01], [0.62, 4.65, 11.01], [0.0, 3.73, 12.64], [2.6, 1.87, 12.64], [3.23, 3.73, 12.64], [0.63, 1.87, 12.64], [0.0, 0.93, 14.25], [2.6, 4.66, 14.25], [3.23, 0.93, 14.25], [0.63, 4.66, 14.25], [0.0, 3.73, 15.87], [2.6, 1.87, 15.87], [3.23, 3.73, 15.87], [0.63, 1.87, 15.87], [0.0, 0.93, 17.48], [2.6, 4.66, 17.48], [3.23, 0.93, 17.48], [0.63, 4.66, 17.48], [0.0, 3.73, 19.1], [2.6, 1.87, 19.1], [3.23, 3.73, 19.1], [0.63, 1.87, 19.1], [0.0, 0.93, 20.72], [2.6, 4.66, 20.72], [3.23, 0.93, 20.72], [0.63, 4.66, 20.72], [0.0, 3.73, 22.33], [2.6, 1.87, 22.33], [3.23, 3.73, 22.33], [0.63, 1.87, 22.33], [0.01, 0.93, 23.95], [2.61, 4.66, 23.95], [3.24, 0.93, 23.93], [0.63, 4.67, 23.94], [0.01, 3.72, 25.53], [2.61, 1.87, 25.53], [3.23, 3.74, 25.57], [0.63, 1.85, 25.57], [0.02, 0.91, 27.21], [2.62, 4.68, 27.21], [3.25, 0.94, 27.14], [0.65, 4.65, 27.14], [5.15, 3.61, 28.62], [2.54, 1.98, 28.62], [3.26, 3.76, 28.8], [0.66, 1.83, 28.79], [0.92, 1.39, 52.68], [4.82, 2.79, 51.53], [4.82, 5.59, 51.53], [3.52, 1.39, 50.38], [0.92, 1.38, 47.79], [4.82, 2.78, 46.65], [4.82, 5.58, 46.65], [3.52, 1.38, 45.5], [0.92, 1.38, 43.01], [4.82, 2.78, 41.87], [4.82, 5.58, 41.87], [3.52, 1.38, 40.72], [0.92, 1.38, 38.23], [4.82, 2.78, 37.08], [4.82, 5.58, 37.08], [3.52, 1.38, 35.94], [0.91, 1.41, 33.31], [4.79, 2.78, 32.16], [4.8, 0.01, 32.19], [3.53, 1.36, 31.04], [3.52, 4.19, 52.68], [2.22, 5.59, 51.53], [2.22, 2.79, 51.53], [0.92, 4.19, 50.38], [3.52, 4.18, 47.79], [2.22, 5.57, 46.65], [2.22, 2.78, 46.65], [0.92, 4.18, 45.5], [3.52, 4.18, 43.01], [2.22, 5.57, 41.87], [2.22, 2.78, 41.87], [0.92, 4.18, 40.72], [3.52, 4.18, 38.23], [2.22, 5.57, 37.08], [2.22, 2.78, 37.08], [0.92, 4.18, 35.94], [3.51, 4.17, 33.32], [2.2, 5.57, 32.19], [2.19, 2.8, 32.16], [0.93, 4.22, 31.04]], "relaxed_positions_A": [[5.06, 0.71, 8.04], [2.47, 4.9, 8.04], [3.24, 0.98, 7.8], [0.64, 4.63, 7.8], [5.2, 3.69, 9.36], [2.6, 1.91, 9.37], [3.23, 3.76, 9.42], [0.63, 1.84, 9.42], [5.19, 0.92, 11.05], [2.59, 4.68, 11.05], [3.22, 0.95, 11.01], [0.62, 4.65, 11.01], [0.0, 3.73, 12.64], [2.6, 1.87, 12.64], [3.23, 3.73, 12.64], [0.63, 1.87, 12.64], [0.0, 0.93, 14.25], [2.6, 4.66, 14.25], [3.23, 0.93, 14.25], [0.63, 4.66, 14.25], [0.0, 3.73, 15.87], [2.6, 1.87, 15.87], [3.23, 3.73, 15.87], [0.63, 1.87, 15.87], [0.0, 0.93, 17.48], [2.6, 4.66, 17.48], [3.23, 0.93, 17.48], [0.63, 4.66, 17.48], [0.0, 3.73, 19.1], [2.6, 1.87, 19.1], [3.23, 3.73, 19.1], [0.63, 1.87, 19.1], [0.0, 0.93, 20.72], [2.6, 4.66, 20.72], [3.23, 0.93, 20.72], [0.63, 4.66, 20.72], [0.0, 3.73, 22.33], [2.6, 1.87, 22.33], [3.23, 3.73, 22.33], [0.63, 1.87, 22.33], [0.0, 0.93, 23.95], [2.6, 4.67, 23.95], [3.23, 0.93, 23.94], [0.63, 4.67, 23.94], [-0.01, 3.72, 25.53], [2.59, 1.88, 25.53], [3.22, 3.74, 25.57], [0.62, 1.85, 25.57], [-0.0, 0.91, 27.22], [2.6, 4.68, 27.22], [3.23, 0.94, 27.15], [0.63, 4.65, 27.15], [5.12, 3.61, 28.62], [2.52, 1.98, 28.62], [3.23, 3.77, 28.81], [0.63, 1.82, 28.81], [0.95, 1.41, 52.53], [4.85, 2.8, 51.37], [4.85, 5.6, 51.37], [3.55, 1.4, 50.23], [0.95, 1.4, 47.64], [4.85, 2.79, 46.49], [4.85, 5.59, 46.49], [3.55, 1.39, 45.35], [0.95, 1.4, 42.86], [4.85, 2.79, 41.71], [4.85, 5.59, 41.71], [3.55, 1.39, 40.56], [0.95, 1.4, 38.07], [4.85, 2.79, 36.93], [4.85, 5.59, 36.93], [3.55, 1.39, 35.78], [0.94, 1.42, 33.31], [4.83, 2.77, 32.15], [4.84, 0.0, 32.19], [3.58, 1.36, 31.03], [3.55, 4.2, 52.53], [2.25, 5.6, 51.37], [2.25, 2.8, 51.37], [0.95, 4.2, 50.23], [3.55, 4.19, 47.64], [2.25, 5.59, 46.49], [2.25, 2.79, 46.49], [0.95, 4.19, 45.35], [3.55, 4.19, 42.86], [2.25, 5.59, 41.71], [2.25, 2.79, 41.71], [0.95, 4.19, 40.56], [3.55, 4.19, 38.07], [2.25, 5.59, 36.93], [2.25, 2.79, 36.93], [0.95, 4.19, 35.78], [3.54, 4.17, 33.31], [2.24, 5.58, 32.19], [2.22, 2.82, 32.15], [0.98, 4.23, 31.03]], "largest_force_eV_per_A": 0.027}, "notes_on_the_results": {"warnings": ["r²SCAN all but closes SnO's gap, so its edges are less sure."]}, "run_times": ["structure search with the learned potential PET-MAD and D3 (96 atoms): 203 s on 16 vCPUs (AMD EPYC).", "r²SCAN+rVV10 potentials and edges of a bulk crystal in our DFT code, 2 runs (4 atoms): 4 to 7 s each on 16 vCPUs (AMD EPYC, Intel Xeon).", "HSE06 band edges of a bulk crystal in our DFT code, 2 runs (4 atoms): 8 to 13 s each on 16 vCPUs (AMD EPYC, Intel Xeon).", "r²SCAN+rVV10 relaxation of a slab in our DFT code, 3 runs (40 to 96 atoms): 46 to 285 s each on 16 vCPUs (AMD EPYC, Intel Xeon).", "r²SCAN+rVV10 single point of a slab in our DFT code, 3 runs (40 to 96 atoms): 16 to 93 s each on 16 vCPUs (AMD EPYC, Intel Xeon)."]}